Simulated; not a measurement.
{"formula": "La2Ir2Te", "space_group": "P6_3/mmc", "property": "plasma frequency and Fermi velocity", "method": {"name": "r²SCAN+rVV10", "program": "The DFT code and BoltzTraP2 26.3.1", "known_error": "In our tests on 28 metals, its plasma frequencies missed the measured ones by 13% in the median and were mostly too high, most of all in the magnets Fe and FeSn, at 1.7 and 2.6 times the measured."}, "notes": ["BoltzTraP2 interpolated the bands from 455 irreducible k-points. The sums over the Fermi surface are at 300 K, without spin–orbit coupling. The plasma frequency is Drude's, unscreened. All electrons are taken to have one mean free path λ, which isn't calculated. Correlations that make electrons heavier are left out."], "values": {"plasma_frequency_eV": 1.71, "rms_fermi_velocity_1e5_m_per_s": 3.31, "resistivity_times_mean_free_path_1e-16_ohm_m2": 63.8, "lowest_plasma_frequency_eV": 1.67, "highest_plasma_frequency_eV": 1.77, "resistivity_times_mean_free_path_along_best_axis_1e-16_ohm_m2": 52.8, "resistivity_times_mean_free_path_along_worst_axis_1e-16_ohm_m2": 109}, "structure": {"cell": {"a": 4.37, "c": 16.53}, "sites": [["La", "4e", 0, 0, 0.115], ["Ir", "4f", "1/3", "2/3", 0.5017], ["Te", "2c", "1/3", "2/3", 0.25]], "relaxed_in": "r²SCAN+rVV10", "starting_structure": "a guess, made by putting other elements into another crystal's structure, and relaxing or resizing it with learned potentials"}, "ground_state": {"method": "r²SCAN+rVV10", "program": "dft", "energy_above_hull_meV_per_atom": 3, "magnetic_order": "none"}, "notes_on_the_results": {"notes": ["The plasma frequency is 1.67 eV in the ab plane and 1.77 along c, with a root mean square of 1.71. On their own k-mesh, these sums have 0.28 states per eV and atom at the Fermi level.", "The resistivity times λ is 52.8 × 10⁻¹⁶ Ω m² in the ab plane and 109 along c, with a harmonic mean of 63.8."]}, "run_times": {"this_property": ["r²SCAN+rVV10 single point with band energies, 7 runs (10 atoms, 243 k-points): from 10 s (bands at 32 k-points) to 24 s (bands at 320 k-points) on 16 vCPUs (AMD EPYC), summing to 2.1 min.", "BoltzTraP2, band interpolation and Boltzmann transport, 4 runs (10 atoms, 6 bands): from 2 s (32 irreducible k-points) to 5 s (455 irreducible k-points) on 4 vCPUs (AMD EPYC), summing to 13 s.", "Together these used 35 vCPU-minutes."]}}